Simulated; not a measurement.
{"formula": "Li4NAt", "space_group": "Pbcm", "property": "relaxed structure and formation energy", "method": {"name": "r²SCAN", "program": "our DFT code", "known_error": "On compounds other than oxides and halides in our tests, it missed measured formation enthalpies by 0.06 eV per atom and volumes by 1.6% on average."}, "notes": ["A learned potential took the relaxation's first steps, and DFT finished it. No distortion of lower symmetry was looked for, except any that an order of spins or orbitals brings, so the crystal may be unstable against one.", "The values with spin–orbit coupling rest on a further run, with no atom moved. All the others leave it out. In our tests on six compounds, our DFT code and VASP differed by 0.01 eV per atom on average in the coupling's effect on the formation energy.", "The hull is built from a list of measured and predicted phases of these elements, in the same method. Most of those were relaxed by a learned potential and then loosely by DFT, which in a few left the potential's cell as it was.", "A label such as Li1 counts that element's sites, in the structure's order.", "The formation energy is relative to bcc Li, N₂ molecules and solid At₂ (a calculated form, as the solid has never been made).", "Rough estimates, from structures that learned potentials relaxed, put some other structures of this formula higher, and DFT didn't calculate them.", "Nearly all the compounds of At from which the hull is built are copies of like elements' compounds, so a missing competing phase is likelier than usual.", "Spin–orbit coupling, left out unless a result names it, is strong in At. In our r²SCAN tests it raised four astatides' formation energies by 0.2 eV per At atom, lowered KAtF₄'s by as much, and narrowed the astatides' gaps by up to 0.9 eV.", "Astatine has no stable isotope, so this crystal is radioactive.", "The gap in r²SCAN is typically 20 to 30% too narrow, by our tests."], "values": {"formation_energy_eV_per_atom": -0.681, "energy_above_hull_meV_per_atom": 27, "band_gap_eV": 1.92, "gap_is_direct": true, "least_direct_gap_eV": 1.92, "density_g_per_cm3": 3.7, "volume_Å3_per_atom": 18.84, "magnetic_order": "none", "formation_energy_with_spin_orbit_eV_per_atom": -0.644, "band_gap_with_spin_orbit_eV": 1.9, "least_direct_gap_with_spin_orbit_eV": 1.9, "dimensions_of_bonding": 3, "is_polar": false, "nearest_neighbours_Å": {"Li–N": 1.89, "Li–At": 2.94}, "neighbours": {"Li1": "2 N at 2.01 Å (176° apart)", "Li2": "2 N at 1.97 Å (170° apart)", "Li3": "1 N at 1.89 Å, 5 Li (4 at 2.72 to 2.77 and 1 at 3.44 Å) and 3 At (1 at 2.94, 1 at 2.96 and 1 at 3.51 Å) [1 more At at 3.90 Å]", "N": "6 Li (2 at 1.89, 2 at 1.97 and 2 at 2.01 Å) [NLi₆ octahedron]", "At": "7 Li (4 at 2.94 to 2.96 and 3 at 3.51 to 3.58 Å)"}, "lowest_mixture_of_other_formulas": [{"formula": "Li7N2At", "space_group": "R3m", "share_of_atoms": 0.556, "formation_energy_eV_per_atom": -0.613, "structure_is_by_analogy": true}, {"formula": "Li5NAt2", "space_group": "Immm", "share_of_atoms": 0.444, "formation_energy_eV_per_atom": -0.828, "structure_is_by_analogy": true}], "energy_above_that_mixture_meV_per_atom": 27}, "structure": {"cell": {"a": 7.19, "b": 8.02, "c": 7.84}, "sites": [["Li", "4c", -0.0108, 0.25, 0], ["Li", "4d", 0.0229, 0.0045, 0.25], ["Li", "8e", 0.2621, 0.0116, 0.5188], ["N", "4a", 0, 0, 0], ["At", "4d", 0.4848, 0.1717, 0.25]], "relaxed_in": "r²SCAN", "before_relaxation": {"source": "a guess, made by putting other elements into another crystal's structure, with its cell estimated from like compounds, by learned potentials and a fit to DFT's volumes", "space_group": "Pbcm", "cell": {"a": 7.164, "b": 7.981, "c": 7.847}, "sites": [["Li", "4c", 0.0031, 0.25, 0], ["Li", "4d", 0.0431, 0.0032, 0.25], ["Li", "8e", 0.2597, 0.0025, 0.5358], ["N", "4a", 0, 0, 0], ["At", "4d", 0.4504, 0.1799, 0.25]]}}, "notes_on_the_results": {"notes": ["No moments survive from a start with parallel spins.", "The band gap is direct, at Γ. The valence bands are as high at the zone-boundary point k = (0.5, 0, 0), to within 0.01 eV. Here k is in the reciprocal axes of the conventional cell."]}, "run_times": {"relaxation_and_ground_state": ["The learned potential PET-MAD, first guess at the structure, which DFT may not use (24 atoms): 12 s on 4 vCPUs (AMD EPYC).", "Our DFT code, r²SCAN single point, 2 runs (24 atoms): 6 s (3×3×3 k-mesh) and 21 s (24 k-points, spin-polarised) on 4 vCPUs (AMD EPYC).", "Our DFT code, r²SCAN single point (24 atoms, 96 k-points): 5 s on 16 vCPUs (AMD EPYC).", "Our DFT code, r²SCAN relaxation (24 atoms, 24 k-points, 9 steps): 74 s on 16 vCPUs (Intel Xeon).", "Our DFT code, r²SCAN single point with band energies (24 atoms, 24 k-points, bands at 35 k-points): 7 s on 16 vCPUs (AMD EPYC).", "Our DFT code, r²SCAN single point with band energies (24 atoms, 24 k-points, bands at 8 k-points): 11 s on 4 vCPUs (AMD EPYC).", "Our DFT code, r²SCAN+SOC single point with band energies (24 atoms, 3×3×3 k-mesh, bands at 12 k-points): 37 s on 16 vCPUs (AMD EPYC).", "Together these used 36 vCPU-minutes."]}}